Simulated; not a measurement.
{"material": "Fm-3m Co(110) on P3₁21 GeO₂(10-11)", "family": "metals on semiconductors and insulators", "design": {"substrate": "GeO2 P3_121", "film": "Co Fm-3m", "fit": 1}, "method": "One abrupt interface between two stoichiometric slabs in vacuum, at 0 K, with the film strained to the substrate. Indices are on the axes of each space group's standard setting. Each crystal was relaxed beforehand in r²SCAN+rVV10 in VASP. The learned potential PET-MAD ranked its faces and endings, and with D3 chose the arrangement, and but for magnetic metals and some other magnets set the film's thinning and inner displacements and each slab's far face, which DFT holds as they are. r²SCAN+rVV10 in our DFT code (PAW, 480 eV, dipole correction) relaxed up to 6 Å on each side of the interface, and the same atoms of each slab alone, for up to three pairs of endings. The values are those of the pair with the highest work of separation less the cost of its two cuts, which is the potential's less what the bare slabs gain in DFT. Band edges are those of the unstrained bulk crystals in HSE06, plus any spin–orbit shift from r²SCAN in VASP, lined up by the atoms' potentials in each slab's middle, and followed to the interface along any field there.", "check_against_measurements": {"summary": "The barriers were compared with published measurements on 249 pairs, whatever face was measured and with a pair's two barriers related by its measured gap, and were 0.45 eV off for electrons and 0.53 for holes (root mean square), with the largest misses on wide gaps. Their differences between two substrates under one metal beat predicting none, though for electrons only narrowly without the gaps of over 5 eV, but those between two metals on one substrate didn't: they were 0.44 eV off against 0.38, though 70% of those measured at 0.2 eV or more had the right sign. The works were compared with those of 62 pairs, mostly from liquid drops on ceramics or glass and then raised by 28% (the median by which the solid metals' calculated surface energies exceed their liquids' measured surface tensions), and were 0.76 J/m² too high on average, most of all on nitrides, SiC and diamond, and their differences were worse than predicting none (1.04 against 0.54 J/m²). The dipole is unchecked. Where two metals' barriers were calculated to differ by 0.65 eV or more, the measured difference was typically a third of that, so a ranking of metals is the calculation's, and may not hold in real contacts. The 25 electron barriers that were calculated at 0.6 eV or less, with 1.5 eV or more for holes, were 0.5 eV too low on average. About a fifth of the library was added after this comparison: most of its magnets, ordered alloys and semimetals, every crystal of over 24 atoms, and those with Pr, Nd or a noble gas. Eleven electron barriers with those metals, seven of them Cr's, were then 0.77 eV off, or 0.43 without Cr on BN, which was 2.2 eV too low. Three more were stopped unfinished.", "properties": {"electron barrier": {"bar": "missed, with an error in a change of substrate of 0.63 eV, against a bar of 0.40 and 1.31 for predicting no change", "least_change_taken_as_resolved": "0.65 eV"}, "hole barrier": {"bar": "missed, with an error in a change of substrate of 0.80 eV, against a bar of 0.40 and 1.71 for predicting no change", "least_change_taken_as_resolved": "0.8 eV"}}, "failed": {"a barrier's change between two metals on one substrate": "an error of 0.44 eV, against a bar of 0.40 and 0.38 for predicting no change", "work of separation": "an error in a change of 1.04 J/m², against a bar of 0.45 and 0.54 for predicting no change"}}, "known_limit": "Against measurements of liquid metals on crystals with a gap, this method's works of separation did worse than predicting no change. They are those of ideal, clean faces, and can be many times the measured ones, above all on diamond, SiC and nitrides.", "warnings": ["Nothing tests whether the two crystals would react, or whether this interface could be grown. Other faces, endings or oxygen contents can give very different values."], "caution": "Some of these results are doubtful; see the notes after them.", "substrate": {"formula": "GeO2", "space_group": "P3_121", "lattice_lengths_A": [4.927, 4.927, 5.651], "face": "(10-11)", "cells_in_the_ending": 1, "outer_planes_before_relaxing": "O, GeO at 0.9 Å, GeO₂ at 1.3 Å, GeO at 1.8 Å", "hse06_gap_eV": 5.43, "r2scan_rvv10_gap_without_spin_orbit_coupling_eV": 4.14, "spin_orbit_coupling_included": true, "bare_ionisation_energy_eV": 9.53, "bare_electron_affinity_eV": 4.1}, "film": {"formula": "Co", "space_group": "Fm-3m", "lattice_lengths_A": [3.502, 3.502, 3.502], "face": "(110)", "cells_in_the_ending": 1, "outer_planes_before_relaxing": "Co, Co at 1.2 Å, Co at 2.5 Å", "note": "The lattice lengths are the unstrained crystal's, and the bare levels the strained film's.", "bare_work_function_eV": 4.59}, "fit": "4 cells of Co(110) on 1 of GeO₂(10-11), with [1-10] along [1-210], in 34.9 Å² and 94 atoms; the film is strained by +1.1% and −0.5% in the plane and −0.3% along its normal", "values": {"electron_barrier_eV": 0.88, "hole_barrier_eV": 4.56, "work_of_separation_J_per_m2": 1.95, "shortest_distance_across_A": 1.97, "interface_dipole_eV": -0.38}, "standard_errors": {}, "definitions": {"electron_barrier_eV": "The substrate's conduction edge less the Fermi level.", "hole_barrier_eV": "The Fermi level less the substrate's valence edge.", "work_of_separation_J_per_m2": "The energy to part the interface into two relaxed slabs, with the film still strained.", "shortest_distance_across_A": "The shortest distance between an atom of the substrate and one of the film.", "interface_dipole_eV": "How far joining raises the film's levels against the substrate's, from where a common vacuum level puts them."}, "search": ["the learned potential PET-MAD, with D3's dispersion, relaxed 32 placings, and has a work of separation of 2.17 J/m² for this one", "GeO₂ ends, before relaxing and in one cell of its face, in O, GeO at 0.9 Å, GeO₂ at 1.3 Å, GeO at 1.8 Å", "the potential has no spin, and was given Ni in place of Co", "in the search, ferromagnetic Co kept its bulk's structure throughout"], "other_endings": [], "bonding": "shortest distance across 1.97 Å (Co–O, the film's atom first); contacts within 1.17 times their covalent radii and 0.7 Å of both atoms' shortest: Co–O 11.5 per nm² at 1.97–2.20 Å, Co–Ge 5.7 per nm² at 2.44–2.50 Å", "structure": {"cell_A": [[4.927, 0.0, 0.0], [-2.464, 7.081, 0.0], [0.0, 0.0, 46.08]], "symbols": "O O Ge O Ge O Ge O O O O Ge O Ge O Ge O O O O Ge O Ge O Ge O O O O Ge O Ge O Ge O O O O Ge O Ge O Ge O O O O Ge O Ge O Ge O O Co Co Co Co Co Co Co Co Co Co Co Co Co Co Co Co Co Co Co Co Co Co Co Co Co Co Co Co Co Co Co Co Co Co Co Co Co Co Co Co", "substrate_atoms": 54, "positions_from_the_learned_potential_A": [[1.52, 1.93, 7.14], [-0.45, 4.03, 7.85], [1.49, 7.06, 9.24], [2.32, 5.78, 8.43], [0.6, 2.66, 8.29], [-0.18, 6.81, 8.98], [-1.0, 5.26, 8.89], [-0.54, 1.62, 9.29], [1.4, 3.35, 9.77], [-1.03, 4.8, 10.6], [1.8, 6.72, 11.19], [1.16, 2.75, 11.37], [2.0, 1.22, 11.67], [2.81, 5.28, 11.83], [-0.42, 2.46, 12.05], [3.62, 1.0, 12.26], [1.73, 4.05, 12.4], [-1.17, 5.78, 13.19], [3.76, 0.46, 13.9], [1.73, 2.19, 14.68], [-1.36, 5.3, 14.86], [-0.56, 3.77, 15.15], [2.73, 0.87, 15.24], [1.91, 5.05, 15.34], [1.1, 3.52, 15.63], [-0.74, 6.62, 15.8], [3.76, 1.27, 16.59], [1.3, 3.04, 17.3], [-0.74, 4.77, 18.09], [3.56, 0.79, 18.26], [1.91, 6.34, 18.55], [0.26, 3.44, 18.65], [1.91, 0.54, 18.75], [-1.36, 6.09, 19.04], [4.19, 2.12, 19.21], [1.3, 3.85, 20.0], [-1.17, 5.61, 20.71], [4.16, 0.24, 21.44], [1.09, 3.35, 21.66], [1.89, 1.82, 21.97], [2.68, 6.0, 22.02], [-0.57, 3.1, 22.13], [3.56, 1.57, 22.38], [1.71, 4.68, 22.61], [-1.32, 6.45, 23.44], [3.74, 1.03, 24.06], [1.68, 2.84, 24.86], [-1.35, 5.81, 25.05], [-0.4, 4.38, 25.18], [2.7, 1.52, 25.35], [2.06, 5.6, 25.96], [1.07, 3.99, 26.13], [1.88, 0.04, 25.99], [3.53, 1.91, 26.84], [3.49, 1.16, 38.94], [-0.21, 2.93, 37.71], [3.49, 1.16, 36.47], [-0.21, 2.93, 35.24], [3.49, 1.16, 34.0], [-0.21, 2.93, 32.77], [3.49, 1.16, 31.54], [-0.21, 2.93, 30.3], [3.49, 1.16, 29.07], [-0.21, 2.93, 27.83], [1.02, 4.7, 38.94], [2.26, 6.47, 37.71], [1.02, 4.7, 36.47], [2.26, 6.47, 35.24], [1.02, 4.7, 34.0], [2.26, 6.47, 32.77], [1.02, 4.7, 31.54], [2.26, 6.47, 30.3], [1.02, 4.7, 29.07], [2.26, 6.47, 27.83], [1.02, 1.16, 38.94], [2.26, 2.93, 37.71], [1.02, 1.16, 36.47], [2.26, 2.93, 35.24], [1.02, 1.16, 34.0], [2.26, 2.93, 32.77], [1.02, 1.16, 31.54], [2.26, 2.93, 30.3], [1.02, 1.16, 29.07], [2.26, 2.93, 27.83], [-1.44, 4.7, 38.94], [-0.21, 6.47, 37.71], [-1.44, 4.7, 36.47], [-0.21, 6.47, 35.24], [-1.44, 4.7, 34.0], [-0.21, 6.47, 32.77], [-1.44, 4.7, 31.54], [-0.21, 6.47, 30.3], [-1.44, 4.7, 29.07], [-0.21, 6.47, 27.83]], "relaxed_positions_A": [[1.52, 1.93, 7.14], [-0.45, 4.03, 7.85], [1.49, 7.06, 9.24], [2.32, 5.78, 8.43], [0.6, 2.66, 8.29], [-0.18, 6.81, 8.98], [-1.0, 5.26, 8.89], [-0.54, 1.62, 9.29], [1.4, 3.35, 9.77], [-1.03, 4.8, 10.6], [1.8, 6.72, 11.19], [1.16, 2.75, 11.37], [2.0, 1.22, 11.67], [2.81, 5.28, 11.83], [-0.42, 2.46, 12.05], [3.62, 1.0, 12.26], [1.73, 4.05, 12.4], [-1.17, 5.78, 13.19], [3.76, 0.46, 13.9], [1.73, 2.19, 14.68], [-1.36, 5.3, 14.86], [-0.56, 3.77, 15.15], [2.73, 0.87, 15.24], [1.91, 5.05, 15.34], [1.1, 3.52, 15.63], [-0.74, 6.62, 15.8], [3.76, 1.27, 16.59], [1.3, 3.04, 17.3], [-0.74, 4.77, 18.09], [3.56, 0.79, 18.26], [1.91, 6.34, 18.55], [0.26, 3.44, 18.65], [1.91, 0.54, 18.75], [-1.36, 6.09, 19.04], [4.19, 2.12, 19.21], [1.3, 3.85, 20.0], [-1.17, 5.61, 20.71], [4.15, 0.24, 21.42], [1.09, 3.35, 21.67], [1.9, 1.82, 21.92], [2.68, 6.01, 22.02], [-0.57, 3.09, 22.11], [3.55, 1.56, 22.39], [1.71, 4.69, 22.6], [-1.3, 6.48, 23.4], [3.75, 1.01, 24.05], [1.7, 2.8, 24.77], [-1.34, 5.8, 25.0], [-0.39, 4.37, 25.04], [2.72, 1.51, 25.36], [2.05, 5.57, 25.84], [1.06, 3.96, 26.03], [1.87, 0.03, 25.96], [3.54, 1.98, 26.83], [3.49, 1.16, 38.96], [-0.21, 2.93, 37.73], [3.49, 1.16, 36.49], [-0.21, 2.93, 35.26], [3.49, 1.16, 34.02], [-0.21, 2.93, 32.79], [3.49, 1.15, 31.54], [-0.22, 2.91, 30.34], [3.5, 1.14, 29.01], [-0.12, 2.99, 27.93], [1.03, 4.7, 38.96], [2.26, 6.47, 37.73], [1.03, 4.7, 36.49], [2.26, 6.47, 35.26], [1.03, 4.7, 34.02], [2.26, 6.47, 32.78], [1.02, 4.71, 31.54], [2.26, 6.48, 30.3], [1.02, 4.72, 29.09], [2.2, 6.36, 27.88], [1.03, 1.16, 38.96], [2.26, 2.93, 37.73], [1.03, 1.16, 36.49], [2.26, 2.93, 35.26], [1.03, 1.16, 34.02], [2.26, 2.93, 32.79], [1.02, 1.15, 31.56], [2.25, 2.91, 30.36], [1.03, 1.14, 29.12], [2.24, 2.97, 27.99], [-1.44, 4.7, 38.96], [-0.21, 6.47, 37.73], [-1.44, 4.7, 36.49], [-0.21, 6.47, 35.26], [-1.44, 4.7, 34.02], [-0.21, 6.47, 32.79], [-1.44, 4.71, 31.55], [-0.2, 6.49, 30.32], [-1.42, 4.7, 29.12], [-0.3, 6.47, 27.94]], "largest_force_eV_per_A": 0.038}, "notes_on_the_results": {"warnings": ["The slab of GeO₂ carries a field, by which its levels are put 0.25 eV higher at the interface than in its middle. The values are less sure for that.", "Alone, the slab of GeO₂ has states deep in its gap, as a face that isn't fully reconstructed does. Its bare levels, the dipole and the work may therefore be far from a real surface's.", "Alone, the slab of GeO₂ has rearranged, moving an atom of O by 2.0 Å. Its bare levels are that slab's, and the work is measured against it."]}, "run_times": ["structure search with the learned potential PET-MAD and D3 (94 atoms): 299 s on 16 vCPUs (AMD EPYC).", "r²SCAN+rVV10 potentials and edges of a bulk crystal in our DFT code (9 atoms): 4 s on 16 vCPUs (AMD EPYC).", "HSE06 band edges of a bulk crystal in our DFT code (9 atoms): 9 s on 16 vCPUs (AMD EPYC).", "r²SCAN+rVV10 relaxation of a slab in our DFT code, 3 runs (40 to 94 atoms): 46 to 892 s each on 16 vCPUs (AMD EPYC, Intel Xeon).", "r²SCAN+rVV10 single point of a slab in our DFT code (94 atoms): 567 s on 60 vCPUs (AMD EPYC).", "r²SCAN+rVV10 single point of a slab in our DFT code, 2 runs (40 to 54 atoms): 62 to 224 s each on 16 vCPUs (AMD EPYC, Intel Xeon)."]}